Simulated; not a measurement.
{"material": "P3₁21 BaZnO₂(10-10) on R-3m NaLuS₂(0001)", "family": "junctions of semiconductors and insulators", "design": {"substrate": "NaLuS2", "film": "BaZnO2", "fit": 1}, "method": "One abrupt interface between two stoichiometric slabs in vacuum, at 0 K, with the film strained to the substrate. Indices are on the axes of each space group's standard setting. Each crystal was relaxed beforehand in r²SCAN+rVV10 in VASP. The learned potential PET-MAD ranked its faces and endings, and with D3 chose the arrangement, and but for magnetic metals and some other magnets set the film's thinning and inner displacements and each slab's far face, which DFT holds as they are. r²SCAN+rVV10 in our DFT code (PAW, 480 eV, dipole correction) relaxed up to 6 Å on each side of the interface, and the same atoms of each slab alone, for up to three pairs of endings. The values are those of the pair with the highest work of separation less the cost of its two cuts, which is the potential's less what the bare slabs gain in DFT. Band edges are those of the unstrained bulk crystals in HSE06, plus any spin–orbit shift from r²SCAN in VASP, lined up by the atoms' potentials in each slab's middle, and followed to the interface along any field there.", "check_against_measurements": {"summary": "The valence offsets were compared with published measurements on 103 pairs, whatever face was measured, and the conduction offsets on 40, many of them derived from measured gaps. They were 0.91 and 0.93 eV off (root mean square). Half of the valence offsets were within 0.38 eV, but 19 missed by over 1 eV, and the worst by 3.9 eV. Sorted afterwards, those with a face that is said to be made neutral by a partly filled plane, or with a warning of a field, did no better than predicting no change, and those with a gap of over 6 eV were about 1.2 eV off. The work and the dipole are unchecked. About a fifth of the library was added after this comparison: most of its magnets, ordered alloys and semimetals, every crystal of over 24 atoms, and those with Pr, Nd or a noble gas.", "properties": {"valence offset": {"bar": "missed, with a mean error in a change of 0.92 eV, against a bar of 0.35 and 1.76 for predicting no change", "least_change_taken_as_resolved": "0.95 eV"}, "conduction offset": {"bar": "missed, with a mean error in a change of 0.70 eV, against a bar of 0.35 and 1.42 for predicting no change", "least_change_taken_as_resolved": "0.95 eV"}}}, "known_limit": "Where our DFT code holds a lanthanide's 4f shell in the core, it uses pslibrary's PAW files with an added f projector. That projector was set by agreement with VASP, so a repeat in VASP isn't wholly independent.", "warnings": ["The 4f electrons of Lu are held in the core, as for a trivalent atom, by pslibrary's PAW files with an added f projector that was set by agreement with VASP.", "Nothing tests how far the two crystals would react in time, or whether this interface could be grown. Other faces, endings or oxygen contents can give very different values."], "caution": "Some of these results are doubtful; see the notes after them.", "substrate": {"formula": "NaLuS2", "space_group": "R-3m", "lattice_lengths_A": [3.865, 3.865, 19.616], "face": "(0001)", "cells_in_the_ending": 2, "outer_planes_before_relaxing": "Na, S₂ at 1.8 Å", "on_the_relaxed_bare_face": "each element's outermost atom lies at a depth of 0.0 Å for Na, 1.4 Å for S and 2.9 Å for Lu", "hse06_gap_eV": 3.25, "r2scan_rvv10_gap_without_spin_orbit_coupling_eV": 2.73, "spin_orbit_coupling_included": true, "bare_ionisation_energy_eV": 3.45, "bare_electron_affinity_eV": 0.21}, "film": {"formula": "BaZnO2", "space_group": "P3_121", "lattice_lengths_A": [5.863, 5.863, 6.701], "face": "(10-10)", "cells_in_the_ending": 1, "outer_planes_before_relaxing": "ZnO, ZnO at 0.8 Å, BaO at 1.3 Å, O at 2.3 Å", "on_the_relaxed_bare_face": "each element's outermost atom lies at a depth of 0.0 Å for O, 0.3 Å for Zn and 1.2 Å for Ba", "note": "The lattice lengths are the unstrained crystal's, and the bare levels the strained film's.", "hse06_gap_eV": 3.98, "r2scan_rvv10_gap_without_spin_orbit_coupling_eV": 2.82, "spin_orbit_coupling_included": true, "bare_ionisation_energy_eV": 6.27, "bare_electron_affinity_eV": 2.29}, "fit": "2 cells of BaZnO₂(10-10) on 6 of NaLuS₂(0001), with [0001] along [1-100], in 77.6 Å² and 168 atoms; the film is strained by −0.1% and −1.1% in the plane and +0.8% along its normal", "values": {"valence_offset_eV": -0.62, "conduction_offset_eV": 0.11, "work_of_separation_J_per_m2": 1.18, "shortest_distance_across_A": 2.23, "interface_dipole_eV": 2.2, "alignment": "between types I and II, as the two conduction edges are nearly level"}, "standard_errors": {}, "definitions": {"valence_offset_eV": "The film's valence edge less the substrate's.", "conduction_offset_eV": "The film's conduction edge less the substrate's.", "work_of_separation_J_per_m2": "The energy to part the interface into two relaxed slabs, with the film still strained.", "shortest_distance_across_A": "The shortest distance between an atom of the substrate and one of the film.", "interface_dipole_eV": "How far joining raises the film's levels against the substrate's, from where a common vacuum level puts them."}, "search": ["the learned potential PET-MAD, with D3's dispersion, relaxed 48 placings of 3 pairs of endings, and has a work of separation of 1.26 J/m² for this one", "NaLuS₂(0001) is made neutral by a partly filled outer plane, and ends, before relaxing and in 2 cells of its face, in Na, S₂ at 1.8 Å", "BaZnO₂ ends, before relaxing and in one cell of its face, in ZnO, ZnO at 0.8 Å, BaO at 1.3 Å, O at 2.3 Å", "BaZnO₂ is chiral, and the search may have laid it in either hand"], "other_endings": ["in the same DFT with BaZnO₂ ending in BaO, O at 1.1 Å, BaZn at 1.8 Å, O at 2.4 Å, which ranks 0.34 J/m² behind: valence offset −0.50 eV, conduction offset +0.23 eV, dipole +0.17 eV and work of separation 0.83 J/m², with a bare ionisation energy of 4.12 eV for BaZnO₂ and O–Na nearest across (its joined cell's furthest atom, of Na, moved 1.02 Å)", "in the same DFT with BaZnO₂ ending in O, BaZn at 0.6 Å, O at 1.3 Å, BaO at 2.3 Å, which ranks 0.48 J/m² behind: valence offset −0.59 eV, conduction offset +0.14 eV, dipole +1.31 eV and work of separation 0.73 J/m², with a bare ionisation energy of 5.36 eV for BaZnO₂ and O–Na nearest across (its joined cell's furthest atom, of Ba, moved 1.29 Å; less sure, for a rearranged joined cell and the start of a reaction or of mixing)"], "bonding": "shortest distance across 2.23 Å (O–Na, the film's atom first); contacts within 1.17 times their covalent radii and 0.7 Å of both atoms' shortest: O–Na 11.6 per nm² at 2.23–2.70 Å, Zn–S 2.6 per nm² at 2.33–2.37 Å, Zn–Na 2.6 per nm² at 2.56–2.85 Å, Ba–S 1.3 per nm² at 3.35 Å", "structure": {"cell_A": [[-5.797, -3.347, 0.0], [5.797, -10.041, 0.0], [0.0, 0.0, 53.76]], "symbols": "Na S S Lu Lu S S Na Na S S Lu Lu S S Na Na S S Lu Lu S S Na Na S S Lu Lu S S Na Na S S Lu Lu S S Na Na S S Lu Lu S S Na Na S S Lu Lu S S Na Na S S Lu Lu S S Na Na S S Lu Lu S S Na Ba O O Ba Zn O O Ba Zn O O Zn Ba O O Ba Zn O O Ba Zn O O Zn Ba O O Ba Zn O O Ba Zn O O Zn Ba O O Ba Zn O O Ba Zn O O Zn Ba O O Ba Zn O O Ba Zn O O Zn Ba O O Ba Zn O O Ba Zn O O Zn Ba O O Ba Zn O O Ba Zn O O Zn Ba O O Ba Zn O O Ba Zn O O Zn", "substrate_atoms": 72, "positions_from_the_learned_potential_A": [[-0.03, -6.71, 7.16], [-1.94, -7.81, 8.57], [0.0, -4.46, 8.53], [1.95, -5.57, 10.02], [-1.96, -5.59, 10.05], [0.01, -6.69, 11.52], [1.92, -3.35, 11.53], [0.0, -4.46, 13.3], [-1.93, -7.81, 13.3], [-1.93, -5.58, 15.09], [1.93, -5.58, 15.09], [-3.86, -6.69, 16.57], [0.0, -6.69, 16.57], [0.0, -4.46, 18.05], [-1.93, -7.81, 18.05], [1.93, -5.58, 19.84], [-1.93, -5.58, 19.84], [0.04, -6.69, 21.54], [-3.88, -6.64, 21.55], [-1.93, -7.8, 22.97], [0.01, -4.45, 23.02], [2.0, -5.52, 24.45], [-1.93, -5.61, 24.45], [0.08, -6.57, 25.76], [-1.96, -3.36, 7.16], [-3.87, -4.46, 8.57], [3.87, -11.15, 8.53], [0.01, -2.22, 10.02], [1.91, -12.28, 10.05], [-1.92, -3.34, 11.52], [5.78, -10.05, 11.53], [-1.93, -1.12, 13.3], [-3.86, -4.46, 13.3], [-3.86, -2.23, 15.09], [0.0, -2.23, 15.09], [-5.8, -3.35, 16.57], [-1.93, -3.35, 16.57], [-1.93, -1.12, 18.05], [-3.86, -4.46, 18.05], [0.0, -2.23, 19.84], [-3.86, -2.23, 19.84], [-1.97, -3.29, 21.66], [5.74, -10.06, 21.75], [-3.87, -4.45, 23.15], [-1.98, -1.16, 23.3], [0.07, -2.32, 24.63], [-3.92, -2.28, 24.81], [-2.64, -4.64, 26.86], [1.91, -10.06, 7.16], [-0.01, -11.16, 8.57], [1.94, -7.81, 8.53], [3.88, -8.92, 10.02], [-0.02, -8.94, 10.05], [1.94, -10.03, 11.52], [3.85, -6.7, 11.53], [1.93, -7.81, 13.3], [-0.0, -11.16, 13.3], [-0.0, -8.93, 15.09], [3.86, -8.93, 15.09], [-1.93, -10.04, 16.57], [1.93, -10.04, 16.57], [1.93, -7.81, 18.05], [-0.0, -11.16, 18.05], [3.86, -8.93, 19.84], [-0.0, -8.93, 19.84], [1.96, -10.1, 21.7], [3.9, -6.75, 21.59], [0.01, -11.17, 23.2], [1.95, -7.81, 23.07], [3.82, -8.89, 24.69], [-0.05, -8.88, 24.49], [0.27, -9.84, 26.95], [-3.41, -5.17, 46.6], [-1.3, -7.97, 46.13], [1.21, -3.76, 45.61], [0.24, -6.2, 44.97], [-2.78, -7.65, 44.99], [-2.25, -5.68, 44.38], [2.68, -5.34, 43.4], [0.84, -2.76, 43.2], [-1.99, -4.56, 42.85], [0.81, -7.68, 42.85], [-0.19, -4.94, 42.03], [1.43, -5.98, 41.98], [-1.57, -7.48, 41.62], [-3.13, -5.34, 41.38], [2.57, -6.32, 40.49], [-1.14, -3.78, 39.85], [-4.26, -5.1, 39.85], [-0.81, -8.28, 39.22], [1.2, -2.86, 38.32], [2.27, -5.26, 38.08], [-0.52, -7.11, 37.73], [-0.63, -5.2, 37.7], [1.27, -7.43, 36.88], [-0.04, -3.48, 36.85], [-3.04, -4.99, 36.51], [-1.69, -7.88, 36.27], [1.12, -3.81, 35.37], [0.3, -6.29, 34.73], [-2.81, -7.61, 34.73], [-2.26, -5.77, 34.1], [2.65, -5.37, 33.2], [0.82, -2.75, 32.96], [-1.97, -4.6, 32.61], [0.82, -7.71, 32.58], [-0.18, -4.95, 31.8], [1.41, -6.0, 31.71], [-1.63, -7.47, 31.46], [-3.16, -5.26, 31.1], [2.6, -6.31, 30.24], [-1.25, -3.65, 29.68], [-4.27, -5.06, 29.51], [-0.87, -8.23, 29.1], [-4.14, -6.13, 27.92], [2.64, -5.18, 27.68], [-0.17, -6.75, 28.3], [-0.33, -5.08, 27.59], [1.39, -7.41, 27.36], [0.15, -3.3, 26.8], [-0.51, -10.19, 46.6], [-4.2, -2.95, 46.13], [4.1, -8.78, 45.61], [3.14, -11.22, 44.97], [0.12, -12.67, 44.99], [0.65, -10.7, 44.38], [-0.22, -0.31, 43.4], [3.74, -7.79, 43.2], [0.91, -9.58, 42.85], [-2.09, -2.66, 42.85], [2.71, -9.96, 42.03], [-1.47, -0.96, 41.98], [1.33, -12.5, 41.62], [-0.23, -10.36, 41.38], [-0.33, -1.3, 40.49], [1.75, -8.8, 39.85], [-1.36, -10.12, 39.85], [-3.7, -3.26, 39.22], [4.1, -7.88, 38.32], [5.17, -10.28, 38.08], [-3.42, -2.09, 37.73], [2.27, -10.22, 37.7], [-1.62, -2.41, 36.88], [2.86, -8.5, 36.85], [-0.14, -10.01, 36.51], [-4.59, -2.86, 36.27], [4.02, -8.83, 35.37], [3.2, -11.31, 34.73], [0.09, -12.63, 34.73], [0.64, -10.79, 34.1], [-0.25, -0.35, 33.2], [3.72, -7.77, 32.96], [0.93, -9.62, 32.61], [-2.08, -2.69, 32.58], [2.74, -9.97, 31.85], [-1.46, -0.97, 31.73], [1.29, -12.54, 31.34], [-0.23, -10.39, 31.16], [-0.3, -1.26, 30.23], [1.8, -8.82, 29.72], [-1.34, -10.15, 29.63], [-3.91, -3.18, 28.78], [4.38, -7.72, 27.96], [5.34, -10.19, 27.57], [-3.23, -1.91, 27.47], [2.45, -10.11, 27.66], [-1.44, -2.48, 27.41], [2.9, -8.4, 26.79]], "relaxed_positions_A": [[-0.03, -6.71, 7.16], [-1.94, -7.81, 8.57], [0.0, -4.46, 8.53], [1.95, -5.57, 10.02], [-1.96, -5.59, 10.05], [0.01, -6.69, 11.52], [1.92, -3.35, 11.53], [0.0, -4.46, 13.3], [-1.93, -7.81, 13.3], [-1.93, -5.58, 15.09], [1.93, -5.58, 15.09], [-3.86, -6.69, 16.57], [0.0, -6.69, 16.57], [0.0, -4.46, 18.05], [-1.93, -7.81, 18.05], [1.93, -5.58, 19.84], [-1.93, -5.58, 19.84], [0.03, -6.69, 21.55], [-3.88, -6.64, 21.56], [-1.94, -7.8, 22.97], [0.01, -4.45, 23.02], [1.99, -5.52, 24.44], [-1.93, -5.6, 24.44], [0.07, -6.56, 25.77], [-1.96, -3.36, 7.16], [-3.87, -4.46, 8.57], [3.87, -11.15, 8.53], [0.01, -2.22, 10.02], [1.91, -12.28, 10.05], [-1.92, -3.34, 11.52], [5.78, -10.05, 11.53], [-1.93, -1.12, 13.3], [-3.86, -4.46, 13.3], [-3.86, -2.23, 15.09], [0.0, -2.23, 15.09], [-5.8, -3.35, 16.57], [-1.93, -3.35, 16.57], [-1.93, -1.12, 18.05], [-3.86, -4.46, 18.05], [0.0, -2.23, 19.84], [-3.86, -2.23, 19.84], [-1.97, -3.29, 21.68], [5.73, -10.06, 21.77], [-3.87, -4.45, 23.15], [-1.98, -1.16, 23.31], [0.07, -2.32, 24.62], [-3.93, -2.28, 24.8], [-2.66, -4.64, 26.87], [1.91, -10.06, 7.16], [-0.01, -11.16, 8.57], [1.94, -7.81, 8.53], [3.88, -8.92, 10.02], [-0.02, -8.94, 10.05], [1.94, -10.03, 11.52], [3.85, -6.7, 11.53], [1.93, -7.81, 13.3], [0.0, -11.16, 13.3], [0.0, -8.93, 15.09], [3.86, -8.93, 15.09], [-1.93, -10.04, 16.57], [1.93, -10.04, 16.57], [1.93, -7.81, 18.05], [0.0, -11.16, 18.05], [3.86, -8.93, 19.84], [0.0, -8.93, 19.84], [1.95, -10.1, 21.72], [3.9, -6.75, 21.6], [0.01, -11.16, 23.2], [1.94, -7.81, 23.07], [3.82, -8.88, 24.69], [-0.05, -8.88, 24.48], [0.27, -9.83, 26.96], [-3.41, -5.17, 46.61], [-1.29, -7.97, 46.13], [1.21, -3.77, 45.61], [0.25, -6.21, 44.97], [-2.77, -7.65, 44.99], [-2.24, -5.68, 44.38], [2.68, -5.34, 43.4], [0.85, -2.77, 43.2], [-1.98, -4.56, 42.85], [0.82, -7.68, 42.85], [-0.18, -4.94, 42.04], [1.43, -5.98, 41.99], [-1.56, -7.49, 41.62], [-3.12, -5.34, 41.38], [2.58, -6.33, 40.49], [-1.14, -3.78, 39.85], [-4.25, -5.1, 39.85], [-0.8, -8.28, 39.22], [1.21, -2.86, 38.32], [2.28, -5.27, 38.08], [-0.52, -7.11, 37.73], [-0.63, -5.2, 37.7], [1.28, -7.44, 36.89], [-0.03, -3.48, 36.85], [-3.03, -4.99, 36.51], [-1.69, -7.89, 36.27], [1.13, -3.82, 35.37], [0.31, -6.29, 34.74], [-2.8, -7.61, 34.73], [-2.25, -5.77, 34.1], [2.66, -5.37, 33.2], [0.83, -2.76, 32.97], [-1.97, -4.6, 32.61], [0.82, -7.71, 32.58], [-0.17, -4.95, 31.8], [1.42, -6.0, 31.71], [-1.62, -7.48, 31.47], [-3.16, -5.27, 31.1], [2.6, -6.31, 30.24], [-1.24, -3.65, 29.69], [-4.26, -5.07, 29.51], [-0.85, -8.23, 29.11], [-4.16, -6.13, 27.91], [2.63, -5.16, 27.7], [-0.15, -6.75, 28.31], [-0.34, -5.08, 27.6], [1.39, -7.41, 27.35], [0.13, -3.3, 26.78], [-0.51, -10.19, 46.61], [-4.19, -2.95, 46.13], [4.11, -8.79, 45.61], [3.15, -11.23, 44.97], [0.13, -12.68, 44.99], [0.66, -10.7, 44.38], [-0.21, -0.32, 43.4], [3.75, -7.79, 43.2], [0.92, -9.58, 42.85], [-2.08, -2.66, 42.85], [2.72, -9.96, 42.04], [-1.47, -0.96, 41.99], [1.33, -12.51, 41.62], [-0.22, -10.36, 41.38], [-0.32, -1.31, 40.49], [1.76, -8.8, 39.85], [-1.35, -10.12, 39.85], [-3.7, -3.26, 39.22], [4.11, -7.88, 38.32], [5.18, -10.29, 38.08], [-3.42, -2.09, 37.73], [2.27, -10.22, 37.7], [-1.62, -2.42, 36.89], [2.86, -8.5, 36.85], [-0.13, -10.01, 36.51], [-4.59, -2.87, 36.27], [4.03, -8.84, 35.37], [3.21, -11.31, 34.74], [0.1, -12.63, 34.73], [0.65, -10.79, 34.1], [-0.24, -0.35, 33.2], [3.73, -7.78, 32.97], [0.93, -9.62, 32.61], [-2.08, -2.69, 32.58], [2.75, -9.98, 31.86], [-1.46, -0.97, 31.73], [1.3, -12.54, 31.35], [-0.23, -10.4, 31.16], [-0.29, -1.26, 30.23], [1.81, -8.82, 29.73], [-1.34, -10.16, 29.64], [-3.9, -3.19, 28.78], [4.38, -7.72, 27.96], [5.34, -10.19, 27.59], [-3.23, -1.91, 27.48], [2.44, -10.1, 27.66], [-1.45, -2.48, 27.41], [2.91, -8.4, 26.78]], "largest_force_eV_per_A": 0.016}, "notes_on_the_results": {"warnings": ["NaLuS₂'s bare levels, and so the dipole, are those of its partly filled plane, and may be far from a real surface's. So may the line-up, where the crystals hardly bond.", "The joined cell has rearranged, moving an atom of Na in NaLuS₂ by 1.8 Å, and another search could end elsewhere."]}, "run_times": ["structure search with the learned potential PET-MAD and D3 (168 atoms): 299 s on 16 vCPUs (Intel Xeon).", "r²SCAN+rVV10 potentials and edges of a bulk crystal in our DFT code (4 atoms): 4 s on 16 vCPUs (AMD EPYC).", "HSE06 band edges of a bulk crystal in our DFT code (4 atoms): 17 s on 16 vCPUs (AMD EPYC).", "r²SCAN+rVV10 potentials and edges of a bulk crystal in our DFT code (12 atoms): 10 s on 16 vCPUs (Intel Xeon).", "HSE06 band edges of a bulk crystal in our DFT code (12 atoms): 13 s on 16 vCPUs (AMD EPYC).", "r²SCAN+rVV10 relaxation of a slab in our DFT code, 4 runs (72 to 168 atoms): 121 to 2,333 s each on 16 vCPUs (AMD EPYC, Intel Xeon).", "r²SCAN+rVV10 single point of a slab in our DFT code, 4 runs (72 to 168 atoms): 134 to 869 s each on 16 vCPUs (Intel Xeon).", "r²SCAN+rVV10 relaxation of a slab in our DFT code, 3 runs (96 atoms): 118 to 182 s each on 16 vCPUs (Intel Xeon).", "r²SCAN+rVV10 single point of a slab in our DFT code, 3 runs (96 atoms): 60 to 113 s each on 16 vCPUs (Intel Xeon)."]}